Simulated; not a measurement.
{"formula": "Ni8RhTe8", "space_group": "Fm-3m", "property": "orbital make-up of the electronic states", "method": {"name": "r²SCAN, with Löwdin's projections of the states", "program": "our DFT code", "known_error": "In our tests on 61 crystals, our DFT code and VASP agreed within 0.05 eV on a centre and 1 point on a share nine times in ten, but another choice of orbitals often changes a share by 10 to 60% of itself, and typically moves a centre by 0.1 eV, or by 0.3 for an early metal's d and 0.7 for a metal's p."}, "notes": ["Our DFT code projects the states on free atoms' orbitals, made orthogonal by Löwdin's method, and our own script averages over energy, so counts and shares are approximate.", "A shell's centre is the mean energy of the middle 80% of its filled states, over all its element's atoms, and its marks are the means around their 10% and 90% points. Its count includes its share of the bonds, so a formally empty shell has one too.", "Energies are from the Fermi level, and states are counted down to −12 eV, or −17 for Te 5s and Te 5p. A shell may have gaps between its marks, so its centre is a mean and needn't be a level. Weight in a distant band can pull a mark far out, and the centre too.", "Densities of states are of both spins, and are converged to about 5%, except beside narrow peaks and in dips. Those at the Fermi level are averaged over about 0.1 eV, so beside a steep edge they take in its tail.", "The rest of the states lies in shells that aren't named, such as most elements' outer s, or in no orbital, as between the atoms. Most metals' empty p shells aren't projected on, so their neighbours' counts and shares take in part of that weight.", "These states are calculated without spin–orbit coupling, which would split Te 5p."], "values": {"filled_shells": {"Ni 3d": {"electrons_per_atom": 8.9, "centre_eV": -2.2, "lower_mark_eV": -3.9, "upper_mark_eV": -1.1}, "Rh 4d": {"electrons_per_atom": 8.3, "centre_eV": -3.26, "lower_mark_eV": -5.6, "upper_mark_eV": -1.8}, "Te 5s": {"electrons_per_atom": 1.8, "centre_eV": -12.48, "lower_mark_eV": -13.4, "upper_mark_eV": -8.4}, "Te 5p": {"electrons_per_atom": 4.3, "centre_eV": -4.35, "lower_mark_eV": -6.3, "upper_mark_eV": -1.5}}, "states_at_the_fermi_level_per_eV_per_atom": 0.87, "mean_states_per_eV_per_atom_in_ranges_from_the_fermi_level": {"−1.5 to 0 eV": 0.7, "−0.3 to 0 eV": 0.64, "0 to 0.3 eV": 1.04, "0 to 1.5 eV": 0.63}, "shares_at_the_fermi_level_percent": {"Ni 3d": 51, "Te 5p": 34, "Rh 4d": 7, "Te 5s": 3, "the rest": 4}, "states_at_the_fermi_level_per_eV_per_atom_of_its_element": {"Ni 3d": 0.95, "Rh 4d": 1.08, "Te 5s": 0.051, "Te 5p": 0.63}}, "structure": {"cell": {"a": 11.177}, "sites": [["Ni", "32f", 0.379, 0.379, 0.379], ["Rh", "4a", 0, 0, 0], ["Te", "8c", 0.25, 0.25, 0.25], ["Te", "24e", 0.2394, 0, 0]], "relaxed_in": "r²SCAN", "starting_structure": "a guess, made by putting other elements into another crystal's structure, and relaxing or resizing it with learned potentials"}, "ground_state": {"method": "r²SCAN", "program": "our DFT code", "energy_above_hull_meV_per_atom": 6, "magnetic_order": "none"}, "notes_on_the_results": {"notes": ["Within 1.5 eV of the Fermi level the density of states, per eV and atom and averaged over about 0.1 eV, is highest (1.95) at the lower end of that range. Within 1.5 eV of the Fermi level it is lowest (0.20) at +1.20 eV."]}, "run_times": {"this_property": ["Our DFT code, r²SCAN single point with density of states (17 atoms, 6×6×6 k-mesh, 10×10×10 k-mesh for the density of states): 21 s on 16 vCPUs (AMD EPYC)."]}}